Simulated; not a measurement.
{"material": "Pbcn AlTaO₄(010) on Pmc2₁ ScAlN₂(110) [wurtzite (10-10)]", "family": "junctions of semiconductors and insulators", "design": {"substrate": "ScAlN2", "film": "AlTaO4", "fit": 1}, "method": "One abrupt interface between two stoichiometric slabs in vacuum, at 0 K, with the film strained to the substrate. Indices are on the axes of each space group's standard setting. Each crystal was relaxed beforehand in r²SCAN+rVV10 in VASP. The learned potential PET-MAD ranked its faces and endings, and with D3 chose the arrangement, and but for magnetic metals and some other magnets set the film's thinning and inner displacements and each slab's far face, which DFT holds as they are. r²SCAN+rVV10 in our DFT code (PAW, 480 eV, dipole correction) relaxed up to 6 Å on each side of the interface, and the same atoms of each slab alone, for up to three pairs of endings. The values are those of the pair with the highest work of separation less the cost of its two cuts, which is the potential's less what the bare slabs gain in DFT. Band edges are those of the unstrained bulk crystals in HSE06, plus any spin–orbit shift from r²SCAN in VASP, lined up by the atoms' potentials in each slab's middle, and followed to the interface along any field there.", "check_against_measurements": {"summary": "The valence offsets were compared with published measurements on 103 pairs, whatever face was measured, and the conduction offsets on 40, many of them derived from measured gaps. They were 0.91 and 0.93 eV off (root mean square). Half of the valence offsets were within 0.38 eV, but 19 missed by over 1 eV, and the worst by 3.9 eV. Sorted afterwards, those with a face that is said to be made neutral by a partly filled plane, or with a warning of a field, did no better than predicting no change, and those with a gap of over 6 eV were about 1.2 eV off. The work and the dipole are unchecked. About a fifth of the library was added after this comparison: most of its magnets, ordered alloys and semimetals, every crystal of over 24 atoms, and those with Pr, Nd or a noble gas.", "properties": {"valence offset": {"bar": "missed, with a mean error in a change of 0.92 eV, against a bar of 0.35 and 1.76 for predicting no change", "least_change_taken_as_resolved": "0.95 eV"}, "conduction offset": {"bar": "missed, with a mean error in a change of 0.70 eV, against a bar of 0.35 and 1.42 for predicting no change", "least_change_taken_as_resolved": "0.95 eV"}}}, "warnings": ["ScAlN₂ is a small ordered cell, which stands for a crystal whose mixed atoms are usually disordered. Its gap and band edges may differ from a random one's by a few tenths of an eV.", "Nothing tests how far the two crystals would react in time, or whether this interface could be grown. Other faces, endings or oxygen contents can give very different values."], "caution": "Some of these results are doubtful; see the notes after them.", "substrate": {"formula": "ScAlN2", "space_group": "Pmc2_1", "lattice_lengths_A": [3.322, 5.916, 4.934], "face": "(110)", "cells_in_the_ending": 1, "outer_planes_before_relaxing": "ScAlN₂, ScAlN₂ at 1.0 Å, ScAlN₂ at 3.0 Å", "on_the_relaxed_bare_face": "each element's outermost atom lies at a depth of 0.0 Å for Sc, 0.1 Å for N and 0.5 Å for Al", "hse06_gap_eV": 4.21, "r2scan_rvv10_gap_without_spin_orbit_coupling_eV": 3.37, "spin_orbit_coupling_included": false, "bare_ionisation_energy_eV": 5.17, "bare_electron_affinity_eV": 0.96}, "film": {"formula": "AlTaO4", "space_group": "Pbcn", "lattice_lengths_A": [4.462, 11.259, 4.749], "face": "(010)", "cells_in_the_ending": 1, "outer_planes_before_relaxing": "AlO₂, TaO₂ at 1.4 Å, TaO₂ at 2.9 Å", "on_the_relaxed_bare_face": "each element's outermost atom lies at a depth of 0.0 Å for O, 0.3 Å for Al and 1.1 Å for Ta", "note": "The lattice lengths are the unstrained crystal's, and the bare levels the strained film's.", "hse06_gap_eV": 4.98, "r2scan_rvv10_gap_without_spin_orbit_coupling_eV": 3.94, "spin_orbit_coupling_included": true, "bare_ionisation_energy_eV": 7.69, "bare_electron_affinity_eV": 2.71}, "fit": "3 cells of AlTaO₄(010) on 2 of ScAlN₂(110), with [001] along [001], in 66.9 Å² and 256 atoms; the film is strained by +3.9% and +1.4% in the plane and −1.7% along its normal", "values": {"valence_offset_eV": -2.21, "conduction_offset_eV": -1.44, "work_of_separation_J_per_m2": 2.79, "shortest_distance_across_A": 1.79, "interface_dipole_eV": 0.31, "alignment": "staggered (type II), with the lower conduction edge in AlTaO₄ and the higher valence edge in ScAlN₂"}, "standard_errors": {}, "definitions": {"valence_offset_eV": "The film's valence edge less the substrate's.", "conduction_offset_eV": "The film's conduction edge less the substrate's.", "work_of_separation_J_per_m2": "The energy to part the interface into two relaxed slabs, with the film still strained.", "shortest_distance_across_A": "The shortest distance between an atom of the substrate and one of the film.", "interface_dipole_eV": "How far joining raises the film's levels against the substrate's, from where a common vacuum level puts them."}, "search": ["the learned potential PET-MAD, with D3's dispersion, relaxed 32 placings, and has a work of separation of 2.90 J/m² for this one", "ScAlN₂ ends, before relaxing and in one cell of its face, in ScAlN₂, ScAlN₂ at 1.0 Å, ScAlN₂ at 3.0 Å", "AlTaO₄ ends, before relaxing and in one cell of its face, in AlO₂, TaO₂ at 1.4 Å, TaO₂ at 2.9 Å", "ScAlN₂'s indices are on its ordered cell's axes, and its (110) is the (10-10) face of its parent wurtzite"], "other_endings": [], "bonding": "shortest distance across 1.79 Å (O–Al, the film's atom first); contacts within 1.17 times their covalent radii and 0.7 Å of both atoms' shortest: O–Al 3.0 per nm² at 1.79–1.92 Å, Al–N 4.5 per nm² at 1.88–1.90 Å, O–Sc 6.0 per nm² at 2.15–2.33 Å", "structure": {"cell_A": [[4.934, 0.0, 0.0], [0.0, 13.569, 0.0], [0.0, 0.0, 56.0]], "symbols": "N Sc Al N N Al Sc N N Sc Al N N Al Sc N N Sc Al N N Al Sc N N Sc Al N N Al Sc N N Sc Al N N Al Sc N N Sc Al N N Al Sc N N Sc Al N N Al Sc N N Sc Al N N Al Sc N N Sc Al N N Al Sc N N Sc Al N N Al Sc N N Sc Al N N Al Sc N N Sc Al N N Al Sc N N Sc Al N N Al Sc N N Sc Al N N Al Sc N O O Al Ta O O O O Ta Al O O O O Al Ta O O O O Ta Al O O O O Al Ta O O O O Ta Al O O O O Al Ta O O O O Ta Al O O O O Al Ta O O O O Ta Al O O O O Al Ta O O O O Ta Al O O O O Al Ta O O O O Ta Al O O O O Al Ta O O O O Ta Al O O O O Al Ta O O O O Ta Al O O O O Al Ta O O O O Ta Al O O O O Al Ta O O O O Ta Al O O O O Al Ta O O O O Ta Al O O", "substrate_atoms": 112, "positions_from_the_learned_potential_A": [[4.5, 4.73, 7.63], [2.52, 4.68, 7.47], [2.67, 1.22, 7.95], [4.4, 1.12, 7.59], [1.93, 6.41, 8.41], [0.04, 6.36, 8.44], [4.92, 2.88, 8.46], [2.16, 2.9, 8.57], [4.61, 6.38, 10.4], [2.46, 6.29, 10.43], [2.57, 2.87, 10.48], [4.44, 2.75, 10.49], [1.97, 1.3, 11.3], [0.08, 1.21, 11.37], [4.92, 4.52, 11.41], [2.16, 4.48, 11.45], [4.63, 1.23, 13.27], [2.46, 1.18, 13.29], [2.56, 4.5, 13.34], [4.44, 4.39, 13.4], [1.97, 2.95, 14.21], [0.09, 2.85, 14.26], [4.93, 6.16, 14.31], [2.16, 6.12, 14.33], [4.63, 2.85, 16.17], [2.46, 2.81, 16.19], [2.56, 6.12, 16.23], [4.44, 6.02, 16.29], [1.97, 4.58, 17.1], [0.09, 4.47, 17.16], [4.93, 1.0, 17.21], [2.16, 0.96, 17.23], [4.63, 4.48, 19.06], [2.46, 4.44, 19.09], [2.56, 0.96, 19.13], [4.44, 0.86, 19.19], [1.97, 6.2, 20.0], [0.09, 6.1, 20.06], [4.93, 2.63, 20.1], [2.16, 2.59, 20.12], [4.61, 6.13, 21.93], [2.46, 6.08, 21.98], [2.59, 2.55, 22.01], [4.47, 2.46, 22.06], [2.02, 1.04, 22.98], [0.12, 0.95, 22.98], [0.04, 4.28, 22.91], [2.19, 4.17, 22.88], [4.7, 1.03, 24.87], [2.52, 1.04, 25.01], [2.62, 4.31, 24.74], [4.5, 4.2, 24.86], [2.13, 2.94, 25.93], [0.23, 2.7, 25.7], [0.02, 6.01, 25.81], [2.03, 5.92, 25.38], [4.5, 11.51, 7.63], [2.52, 11.46, 7.47], [2.67, 8.01, 7.95], [4.4, 7.91, 7.59], [1.93, 13.19, 8.41], [0.04, 13.14, 8.44], [4.92, 9.66, 8.46], [2.16, 9.68, 8.57], [4.61, 13.16, 10.4], [2.46, 13.08, 10.43], [2.57, 9.66, 10.48], [4.44, 9.54, 10.49], [1.97, 8.08, 11.3], [0.08, 7.99, 11.37], [4.92, 11.3, 11.41], [2.16, 11.26, 11.45], [4.63, 8.01, 13.27], [2.46, 7.97, 13.29], [2.56, 11.28, 13.34], [4.44, 11.18, 13.4], [1.97, 9.74, 14.21], [0.09, 9.63, 14.26], [4.93, 12.94, 14.31], [2.16, 12.9, 14.33], [4.63, 9.64, 16.17], [2.46, 9.59, 16.19], [2.56, 12.91, 16.23], [4.44, 12.8, 16.29], [1.97, 11.36, 17.1], [0.09, 11.26, 17.16], [4.93, 7.78, 17.21], [2.16, 7.74, 17.23], [4.63, 11.26, 19.06], [2.46, 11.22, 19.09], [2.56, 7.75, 19.13], [4.44, 7.64, 19.19], [1.97, 12.99, 20.0], [0.09, 12.88, 20.06], [4.93, 9.41, 20.1], [2.16, 9.37, 20.12], [4.64, 12.89, 21.98], [2.44, 12.84, 22.03], [2.52, 9.43, 22.02], [4.4, 9.35, 22.07], [1.9, 7.88, 22.79], [0.04, 7.77, 22.9], [4.88, 11.07, 23.06], [2.11, 10.99, 23.11], [4.53, 7.82, 24.76], [2.38, 7.77, 24.75], [2.45, 10.98, 25.05], [4.34, 10.97, 25.07], [1.79, 9.39, 26.02], [4.87, 9.36, 25.82], [4.81, 12.75, 26.01], [2.1, 12.69, 25.85], [3.27, 2.55, 48.53], [1.05, 0.42, 48.52], [4.63, 3.75, 48.2], [2.16, 1.49, 47.38], [0.63, 2.77, 47.05], [3.69, 0.2, 47.05], [3.04, 2.49, 45.67], [1.27, 0.47, 45.67], [4.63, 3.75, 45.4], [2.16, 1.48, 44.32], [0.55, 2.54, 44.22], [3.77, 0.43, 44.22], [1.3, 0.43, 42.94], [3.01, 2.53, 42.94], [4.62, 1.49, 42.88], [2.15, 3.75, 41.71], [3.77, 0.47, 41.51], [0.54, 2.5, 41.51], [1.31, 0.23, 40.11], [3.0, 2.74, 40.11], [4.62, 1.48, 39.92], [2.16, 3.75, 38.75], [3.79, 0.28, 38.68], [0.53, 2.69, 38.68], [2.99, 2.69, 37.41], [1.32, 0.28, 37.41], [4.62, 3.75, 37.34], [2.16, 1.49, 36.17], [0.53, 2.73, 35.98], [3.78, 0.23, 35.97], [3.0, 2.5, 34.58], [1.31, 0.46, 34.58], [4.62, 3.75, 34.38], [2.16, 1.48, 33.21], [0.54, 2.53, 33.15], [3.77, 0.43, 33.15], [1.29, 0.44, 31.85], [2.98, 2.54, 31.82], [4.61, 1.5, 31.82], [2.14, 3.75, 30.57], [3.73, 0.44, 30.46], [0.51, 2.49, 30.42], [1.33, 0.25, 28.98], [2.96, 2.73, 28.99], [4.6, 1.43, 28.86], [2.42, 3.8, 27.6], [3.74, 0.22, 27.64], [0.13, 2.54, 27.47], [3.27, 11.59, 48.53], [1.05, 9.47, 48.52], [4.63, 12.79, 48.2], [2.16, 10.54, 47.38], [0.63, 11.82, 47.05], [3.69, 9.24, 47.05], [3.04, 11.53, 45.67], [1.27, 9.52, 45.67], [4.63, 12.79, 45.4], [2.16, 10.53, 44.32], [0.55, 11.58, 44.22], [3.77, 9.47, 44.22], [1.3, 9.48, 42.94], [3.01, 11.58, 42.94], [4.62, 10.53, 42.88], [2.15, 12.79, 41.71], [3.77, 9.51, 41.51], [0.54, 11.55, 41.51], [1.31, 9.28, 40.11], [3.0, 11.78, 40.11], [4.62, 10.53, 39.92], [2.16, 12.79, 38.75], [3.79, 9.33, 38.68], [0.53, 11.73, 38.68], [2.99, 11.73, 37.41], [1.32, 9.33, 37.41], [4.62, 12.79, 37.34], [2.16, 10.53, 36.17], [0.53, 11.78, 35.98], [3.78, 9.28, 35.97], [3.0, 11.55, 34.58], [1.31, 9.51, 34.58], [4.62, 12.79, 34.38], [2.16, 10.53, 33.21], [0.54, 11.58, 33.15], [3.77, 9.48, 33.15], [1.33, 9.48, 31.85], [3.01, 11.58, 31.86], [4.63, 10.52, 31.85], [2.15, 12.8, 30.67], [3.81, 9.51, 30.48], [0.54, 11.56, 30.48], [1.35, 9.33, 29.06], [2.99, 11.72, 29.03], [4.64, 10.54, 28.91], [2.2, 12.74, 27.74], [3.98, 9.39, 27.5], [0.58, 11.72, 27.75], [3.27, 7.07, 48.53], [1.05, 4.95, 48.52], [4.63, 8.27, 48.2], [2.16, 6.01, 47.38], [0.63, 7.29, 47.05], [3.69, 4.72, 47.05], [3.04, 7.01, 45.67], [1.27, 5.0, 45.67], [4.63, 8.27, 45.4], [2.16, 6.01, 44.32], [0.55, 7.06, 44.22], [3.77, 4.95, 44.22], [1.3, 4.96, 42.94], [3.01, 7.06, 42.94], [4.62, 6.01, 42.88], [2.15, 8.27, 41.71], [3.77, 4.99, 41.51], [0.54, 7.03, 41.51], [1.31, 4.76, 40.11], [3.0, 7.26, 40.11], [4.62, 6.01, 39.92], [2.16, 8.27, 38.75], [3.79, 4.8, 38.68], [0.53, 7.21, 38.68], [2.99, 7.21, 37.41], [1.32, 4.8, 37.41], [4.62, 8.27, 37.34], [2.16, 6.01, 36.17], [0.53, 7.26, 35.98], [3.78, 4.76, 35.97], [3.0, 7.03, 34.58], [1.31, 4.99, 34.58], [4.62, 8.27, 34.38], [2.16, 6.01, 33.21], [0.54, 7.06, 33.15], [3.77, 4.96, 33.15], [1.31, 4.95, 31.82], [3.02, 7.05, 31.85], [4.63, 5.99, 31.82], [2.19, 8.27, 30.64], [3.77, 5.0, 30.41], [0.57, 7.04, 30.46], [1.34, 4.69, 28.87], [3.05, 7.4, 28.95], [4.68, 6.08, 28.86], [2.19, 8.52, 27.67], [3.78, 5.05, 27.56], [0.69, 7.14, 27.62]], "relaxed_positions_A": [[4.5, 4.73, 7.63], [2.52, 4.68, 7.47], [2.67, 1.22, 7.95], [4.4, 1.12, 7.59], [1.93, 6.41, 8.41], [0.04, 6.36, 8.44], [4.92, 2.88, 8.46], [2.16, 2.9, 8.57], [4.61, 6.38, 10.4], [2.46, 6.29, 10.43], [2.57, 2.87, 10.48], [4.44, 2.75, 10.49], [1.97, 1.3, 11.3], [0.08, 1.21, 11.37], [4.92, 4.52, 11.41], [2.16, 4.48, 11.45], [4.63, 1.23, 13.27], [2.46, 1.18, 13.29], [2.56, 4.5, 13.34], [4.44, 4.39, 13.4], [1.97, 2.95, 14.21], [0.09, 2.85, 14.26], [4.93, 6.16, 14.31], [2.16, 6.12, 14.33], [4.63, 2.85, 16.17], [2.46, 2.81, 16.19], [2.56, 6.12, 16.23], [4.44, 6.02, 16.29], [1.97, 4.58, 17.1], [0.09, 4.47, 17.16], [4.93, 1.0, 17.21], [2.16, 0.96, 17.23], [4.63, 4.48, 19.06], [2.46, 4.44, 19.09], [2.56, 0.96, 19.13], [4.44, 0.86, 19.19], [1.97, 6.2, 20.0], [0.09, 6.1, 20.06], [4.93, 2.63, 20.1], [2.16, 2.59, 20.12], [4.6, 6.13, 21.94], [2.45, 6.08, 21.98], [2.59, 2.55, 22.0], [4.47, 2.46, 22.07], [2.02, 1.04, 22.98], [0.13, 0.94, 22.97], [0.04, 4.27, 22.91], [2.18, 4.16, 22.89], [4.7, 1.02, 24.88], [2.52, 1.04, 25.0], [2.62, 4.32, 24.73], [4.5, 4.19, 24.87], [2.13, 2.93, 25.93], [0.24, 2.69, 25.69], [0.03, 6.0, 25.81], [2.05, 5.92, 25.42], [4.5, 11.51, 7.63], [2.52, 11.46, 7.47], [2.67, 8.01, 7.95], [4.4, 7.91, 7.59], [1.93, 13.19, 8.41], [0.04, 13.14, 8.44], [4.92, 9.66, 8.46], [2.16, 9.68, 8.57], [4.61, 13.16, 10.4], [2.46, 13.08, 10.43], [2.57, 9.66, 10.48], [4.44, 9.54, 10.49], [1.97, 8.08, 11.3], [0.08, 7.99, 11.37], [4.92, 11.3, 11.41], [2.16, 11.26, 11.45], [4.63, 8.01, 13.27], [2.46, 7.97, 13.29], [2.56, 11.28, 13.34], [4.44, 11.18, 13.4], [1.97, 9.74, 14.21], [0.09, 9.63, 14.26], [4.93, 12.94, 14.31], [2.16, 12.9, 14.33], [4.63, 9.64, 16.17], [2.46, 9.59, 16.19], [2.56, 12.91, 16.23], [4.44, 12.8, 16.29], [1.97, 11.36, 17.1], [0.09, 11.26, 17.16], [4.93, 7.78, 17.21], [2.16, 7.74, 17.23], [4.63, 11.26, 19.06], [2.46, 11.22, 19.09], [2.56, 7.75, 19.13], [4.44, 7.64, 19.19], [1.97, 12.99, 20.0], [0.09, 12.88, 20.06], [4.93, 9.41, 20.1], [2.16, 9.37, 20.12], [4.63, 12.88, 21.99], [2.44, 12.84, 22.02], [2.53, 9.42, 22.01], [4.41, 9.34, 22.08], [1.92, 7.88, 22.79], [0.05, 7.77, 22.89], [4.88, 11.06, 23.06], [2.1, 10.98, 23.11], [4.54, 7.81, 24.77], [2.39, 7.76, 24.76], [2.45, 10.97, 25.05], [4.34, 10.96, 25.08], [1.8, 9.39, 26.03], [4.88, 9.34, 25.81], [4.81, 12.75, 26.01], [2.11, 12.68, 25.86], [3.27, 2.54, 48.53], [1.06, 0.42, 48.53], [4.63, 3.74, 48.21], [2.17, 1.48, 47.38], [0.63, 2.77, 47.05], [3.69, 0.19, 47.05], [3.04, 2.48, 45.68], [1.28, 0.47, 45.67], [4.63, 3.74, 45.4], [2.16, 1.48, 44.32], [0.55, 2.53, 44.22], [3.77, 0.42, 44.22], [1.3, 0.43, 42.94], [3.01, 2.53, 42.94], [4.63, 1.48, 42.89], [2.16, 3.74, 41.71], [3.78, 0.46, 41.52], [0.54, 2.5, 41.52], [1.31, 0.23, 40.12], [3.0, 2.73, 40.12], [4.62, 1.48, 39.92], [2.16, 3.74, 38.75], [3.79, 0.28, 38.68], [0.53, 2.68, 38.68], [3.0, 2.68, 37.41], [1.32, 0.28, 37.41], [4.63, 3.74, 37.35], [2.16, 1.48, 36.17], [0.54, 2.73, 35.98], [3.78, 0.23, 35.98], [3.01, 2.5, 34.58], [1.31, 0.46, 34.58], [4.63, 3.74, 34.38], [2.16, 1.48, 33.21], [0.54, 2.53, 33.15], [3.77, 0.43, 33.15], [1.29, 0.43, 31.87], [2.99, 2.53, 31.84], [4.61, 1.5, 31.81], [2.14, 3.74, 30.57], [3.74, 0.43, 30.47], [0.52, 2.49, 30.43], [1.33, 0.23, 28.99], [2.97, 2.73, 29.0], [4.6, 1.43, 28.85], [2.42, 3.8, 27.6], [3.75, 0.21, 27.66], [0.13, 2.53, 27.47], [3.27, 11.59, 48.53], [1.06, 9.47, 48.53], [4.63, 12.79, 48.21], [2.17, 10.53, 47.38], [0.63, 11.81, 47.05], [3.69, 9.24, 47.05], [3.04, 11.53, 45.68], [1.28, 9.52, 45.67], [4.63, 12.79, 45.4], [2.16, 10.52, 44.32], [0.55, 11.58, 44.22], [3.77, 9.47, 44.22], [1.3, 9.47, 42.94], [3.01, 11.57, 42.94], [4.63, 10.53, 42.89], [2.16, 12.79, 41.71], [3.78, 9.51, 41.52], [0.54, 11.54, 41.52], [1.31, 9.27, 40.12], [3.0, 11.78, 40.12], [4.62, 10.53, 39.92], [2.16, 12.79, 38.75], [3.79, 9.32, 38.68], [0.53, 11.73, 38.68], [3.0, 11.73, 37.41], [1.32, 9.32, 37.41], [4.63, 12.79, 37.35], [2.16, 10.53, 36.17], [0.54, 11.77, 35.98], [3.78, 9.27, 35.98], [3.01, 11.54, 34.58], [1.31, 9.5, 34.58], [4.63, 12.79, 34.38], [2.16, 10.52, 33.21], [0.54, 11.57, 33.15], [3.77, 9.47, 33.15], [1.33, 9.47, 31.87], [3.01, 11.58, 31.87], [4.64, 10.52, 31.83], [2.15, 12.79, 30.67], [3.81, 9.5, 30.48], [0.54, 11.56, 30.49], [1.36, 9.32, 29.07], [3.0, 11.71, 29.04], [4.64, 10.53, 28.9], [2.21, 12.73, 27.74], [3.98, 9.37, 27.5], [0.59, 11.7, 27.75], [3.27, 7.06, 48.53], [1.06, 4.94, 48.53], [4.63, 8.27, 48.21], [2.17, 6.01, 47.38], [0.63, 7.29, 47.05], [3.69, 4.71, 47.05], [3.04, 7.01, 45.68], [1.28, 4.99, 45.67], [4.63, 8.27, 45.4], [2.16, 6.0, 44.32], [0.55, 7.05, 44.22], [3.77, 4.95, 44.22], [1.3, 4.95, 42.94], [3.01, 7.05, 42.94], [4.63, 6.0, 42.89], [2.16, 8.26, 41.71], [3.78, 4.99, 41.52], [0.54, 7.02, 41.52], [1.31, 4.75, 40.12], [3.0, 7.25, 40.12], [4.62, 6.0, 39.92], [2.16, 8.27, 38.75], [3.79, 4.8, 38.68], [0.53, 7.2, 38.68], [3.0, 7.21, 37.41], [1.32, 4.8, 37.41], [4.63, 8.26, 37.35], [2.16, 6.0, 36.17], [0.54, 7.25, 35.98], [3.78, 4.75, 35.98], [3.01, 7.02, 34.58], [1.31, 4.98, 34.58], [4.63, 8.27, 34.38], [2.16, 6.0, 33.21], [0.54, 7.05, 33.15], [3.77, 4.95, 33.15], [1.31, 4.95, 31.84], [3.03, 7.04, 31.86], [4.63, 5.98, 31.81], [2.2, 8.27, 30.64], [3.78, 4.99, 30.43], [0.58, 7.03, 30.47], [1.35, 4.68, 28.89], [3.06, 7.38, 28.96], [4.68, 6.08, 28.86], [2.19, 8.52, 27.67], [3.8, 5.02, 27.57], [0.69, 7.13, 27.63]], "largest_force_eV_per_A": 0.014}, "notes_on_the_results": {"warnings": ["The crystals have begun to react or mix, and the values include that. These atoms have lost at least half of their shortest bonds to their own crystal, and are bonded to the other: 1 O of AlTaO₄ (from Al to Al)."]}, "run_times": ["structure search with the learned potential PET-MAD and D3 (256 atoms): 406 s on 16 vCPUs (Intel Xeon).", "r²SCAN+rVV10 potentials and edges of a bulk crystal in our DFT code, 2 runs (8 to 24 atoms): 4 to 7 s each on 16 vCPUs (AMD EPYC).", "HSE06 band edges of a bulk crystal in our DFT code (8 atoms): 5 s on 16 vCPUs (AMD EPYC).", "HSE06 band edges of a bulk crystal in our DFT code (24 atoms): 12 s on 60 vCPUs (AMD EPYC).", "r²SCAN+rVV10 relaxation of a slab in our DFT code, 3 runs (112 to 256 atoms): 114 to 1,149 s each on 16 vCPUs (AMD EPYC).", "r²SCAN+rVV10 single point of a slab in our DFT code, 3 runs (112 to 256 atoms): 45 to 295 s each on 16 vCPUs (AMD EPYC, Intel Xeon)."]}